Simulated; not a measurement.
{"formula": "La8In3Ga", "space_group": "Cmc2_1", "property": "orbital make-up of the electronic states", "method": {"name": "r²SCAN, with Löwdin's projections of the states", "program": "our DFT code", "known_error": "In our tests on 61 crystals, our DFT code and VASP agreed within 0.05 eV on a centre and 1 point on a share nine times in ten, but another choice of orbitals often changes a share by 10 to 60% of itself, and typically moves a centre by 0.1 eV, or by 0.3 for an early metal's d and 0.7 for a metal's p."}, "notes": ["Our DFT code projects the states on free atoms' orbitals, made orthogonal by Löwdin's method, and our own script averages over energy, so counts and shares are approximate.", "A shell's centre is the mean energy of the middle 80% of its filled states, over all its element's atoms, and its marks are the means around their 10% and 90% points. Its count includes its share of the bonds, so a formally empty shell has one too.", "Energies are from the Fermi level, and states are counted down to −12 eV, or −17 for La 5d, In 5s, In 5p, Ga 4s and Ga 4p. A shell may have gaps between its marks, so its centre is a mean and needn't be a level. Weight in a distant band can pull a mark far out, and the centre too.", "Densities of states are of both spins, and are converged to about 5%, except beside narrow peaks and in dips. Those at the Fermi level are averaged over about 0.1 eV, so beside a steep edge they take in its tail.", "The rest of the states lies in shells that aren't named, such as most elements' outer s, or in no orbital, as between the atoms. Most metals' empty p shells aren't projected on, so their neighbours' counts and shares take in part of that weight.", "The d shell of La is wide enough to take in part of the neighbours' states, so its weight in the filled states and at the Fermi level can be too high.", "The f shell of La is empty in the free atom, so its count is mixed in from other states, and its weight in the filled states and at the Fermi level depends much on the projection.", "These states are calculated without spin–orbit coupling, which would split In 5p."], "structure": {"cell": {"a": 11.062, "b": 19.822, "c": 7.054}, "sites": [["La", "4a", 0, 0.0168, 0], ["La", "4a", 0, 0.1709, 0.2561], ["La", "4a", 0, 0.3348, 0.8101], ["La", "4a", 0, 0.4717, 0.4949], ["La", "8b", 0.2286, 0.2743, 0.4928], ["La", "8b", 0.2461, 0.413, 0.2207], ["In", "4a", 0, 0.1713, 0.753], ["In", "8b", 0.2468, 0.0778, 0.2381], ["Ga", "4a", 0, 0.3299, 0.2779]], "relaxed_in": "r²SCAN", "starting_structure": "a guess, made by putting other elements into another crystal's structure, and relaxing or resizing it with learned potentials"}, "values": {"filled_shells": {"La 5d": {"electrons_per_atom": 2.2, "centre_eV": -1.36, "lower_mark_eV": -4.2, "upper_mark_eV": -0.2}, "La 4f": {"electrons_per_atom": 0.1, "centre_eV": -0.88, "lower_mark_eV": -2.7, "upper_mark_eV": -0.1}, "In 5s": {"electrons_per_atom": 1.2, "centre_eV": -5.33, "lower_mark_eV": -5.7, "upper_mark_eV": -4.6}, "In 5p": {"electrons_per_atom": 2.1, "centre_eV": -1.36, "lower_mark_eV": -2.2, "upper_mark_eV": -0.5}, "Ga 4s": {"electrons_per_atom": 1.2, "centre_eV": -5.9, "lower_mark_eV": -6.2, "upper_mark_eV": -5.1}, "Ga 4p": {"electrons_per_atom": 2.1, "centre_eV": -1.45, "lower_mark_eV": -2.3, "upper_mark_eV": -0.6}}, "states_at_the_fermi_level_per_eV_per_atom": 0.98, "mean_states_per_eV_per_atom_in_ranges_from_the_fermi_level": {"−1.5 to 0 eV": 0.97, "−0.3 to 0 eV": 0.93, "0 to 0.3 eV": 1.15, "0 to 1.5 eV": 1.47}, "shares_at_the_fermi_level_percent": {"La 5d": 74, "In 5p": 9, "La 4f": 8, "Ga 4p": 3, "In 5s": 1, "the rest": 6}, "states_at_the_fermi_level_per_eV_per_atom_of_its_element": {"La 5d": 1.09, "La 4f": 0.12, "In 5s": 0.036, "In 5p": 0.34, "Ga 4s": 0.035, "Ga 4p": 0.32}}, "ground_state": {"method": "r²SCAN", "program": "our DFT code", "energy_above_hull_meV_per_atom": 7, "magnetic_order": "none"}, "notes_on_the_results": {"notes": ["Within 1.5 eV of the Fermi level the density of states, per eV and atom and averaged over about 0.1 eV, is highest (2.85) at the upper end of that range. Within 1.5 eV of the Fermi level it is lowest (0.48) at −0.45 eV."]}, "run_times": {"this_property": ["Our DFT code, r²SCAN single point with density of states (24 atoms, 80 k-points, 490-point k-mesh for the density of states): 5.1 min on 16 vCPUs (AMD EPYC)."]}}